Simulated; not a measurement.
{"material": "a (111) superlattice of perovskite SrTiO₃ and LaAlO₃, with 2 and 2 planes of cations in turn, stress-free", "wanted": "its energy against competing phases", "series": ["a (111) superlattice of perovskite SrTiO₃ and another oxide, with 2 and 2 planes of cations in turn, stress-free: that oxide changes", "a (hkl) superlattice of perovskite SrTiO₃ and LaAlO₃, with 2 and 2 planes of cations in turn, stress-free: the layers' plane changes", "a (111) superlattice of perovskite SrTiO₃ and LaAlO₃, stress-free: the number of planes of each changes"], "method": "Plane-wave PAW DFT in VASP 6.6.1 (a patched build, r10), at 0 K and without spin, in a neutral periodic cell, Sr₄La₄Ti₄Al₄O₂₄. It has a cutoff of 600 eV, mostly the GW potentials, a correction for Pulay stress, and 8 k-points, moved a quarter of a step off Γ. The learned potential PET-MAD searched for distortions from 34 shaken starts, and PBEsol relaxed its lowest minimum. Each functional relaxed the atoms and the lattice itself, and went on downhill wherever a vibration at Γ was unstable, alone or with a strain, whose stiffness was taken from the learned potential. So only distortions with this cell's period were tried. Each other phase has its own search and relaxations, in a cell and on a k-mesh of its own. HSE06's energies are for the r²SCAN+rVV10 structures, as PBEsol's on a fine k-mesh plus the hybrid's change from it on a coarse one.", "definitions": "A formula unit is that of the undoped host, SrTiO₃, with its share of any added or missing atoms. Energies have no zero-point or thermal part, and no surfaces. A cell's framework is the bonds of the cations on Ti's sites, up to 1.3 times each one's mean length. The cell counts as its phase while it keeps most of the ideal framework's bonds, gains few others, and keeps roughly its shape, so it may be tilted, distorted, or rebuilt around a dopant. Coordinations are Hoppe's effective ones. Other compounds of these elements, which weren't tried, may lie lower.", "known_errors": ["These energies have no check against measurements for such oxides.", "No superlattice has a check against measurements.", "In four cases, finer k-meshes moved these energies by up to 1.5 meV per formula unit (6% of that difference), and HSE06's by up to 4 meV (1% of that one).", "The learned potential slightly favours polar forms. Of the first 135 cells that were searched again from another seed, two ended lower, by 1 and 4 meV per formula unit. "], "a_formula_unit_could_split_into": {"perovskite SrTiO₃": 0.5, "perovskite LaAlO₃": 0.5}, "its energy over the compounds into which it could split, in meV per formula unit": {"r²SCAN+rVV10": 33.7, "PBEsol": 25.4, "LDA": 23.2, "HSE06": 40.4, "methods_agree_on_the_sign": "yes"}, "each_phase_in_r²SCAN+rVV10": {"perovskite": {"space_group": "R3", "a_b_c_A": [3.839, 3.839, 3.839], "volume_per_formula_unit_A3": 56.59, "mean_bond_A_and_coordination": {"Sr": [2.716, 11.5], "La": [2.66, 11.1], "Ti": [1.94, 5.9], "Al": [1.909, 6.0]}, "framework's_bonds": {"ideal": 48, "lost": 0, "new": 0}, "largest_shift_from_an_ideal_site_A": 0.19, "HSE06_gap_eV": 4.28}, "perovskite SrTiO₃": {"space_group": "Cc", "a_b_c_A": [3.899, 3.899, 3.894], "volume_per_formula_unit_A3": 59.2, "mean_bond_A_and_coordination": {"Sr": [2.743, 11.7], "Ti": [1.949, 5.9]}, "framework's_bonds": {"ideal": 24, "lost": 0, "new": 0}, "largest_shift_from_an_ideal_site_A": 0.13, "HSE06_gap_eV": 3.49}, "perovskite LaAlO₃": {"space_group": "Imma", "a_b_c_A": [3.784, 3.775, 3.784], "volume_per_formula_unit_A3": 54.04, "mean_bond_A_and_coordination": {"La": [2.65, 11.4], "Al": [1.896, 6.0]}, "framework's_bonds": {"ideal": 24, "lost": 0, "new": 0}, "largest_shift_from_an_ideal_site_A": 0.18, "HSE06_gap_eV": 5.15}}, "run_times": ["a search with the learned potential PET-MAD, 3 runs (20 to 40 atoms): 97 to 157 s each on 16 vCPUs (AMD EPYC).", "PBEsol relaxation in VASP, 2 runs (40 atoms): 401 to 523 s each on 32 vCPUs (AMD EPYC).", "PBEsol forces on displaced atoms in VASP, 7 runs (40 atoms): 1,524 to 2,356 s each on 32 vCPUs (AMD EPYC, Intel Xeon).", "r²SCAN+rVV10 relaxation in VASP (40 atoms): 933 s on 32 vCPUs (Intel Xeon).", "PBEsol permittivity and Born charges by perturbation theory in VASP, 2 runs (40 atoms): 1,436 to 1,925 s each on 32 vCPUs (AMD EPYC, Intel Xeon).", "r²SCAN+rVV10 forces on displaced atoms in VASP, 4 runs (40 atoms): 1,117 to 1,371 s each on 32 vCPUs (AMD EPYC, Intel Xeon).", "r²SCAN+rVV10 relaxation under constant forces in VASP, 2 runs (40 atoms): 906 to 1,332 s each on 32 vCPUs (AMD EPYC).", "r²SCAN+rVV10 levels on a fine mesh in VASP (40 atoms): 861 s on 32 vCPUs (AMD EPYC).", "PBEsol relaxation under constant forces in VASP, 2 runs (40 atoms): 350 to 479 s each on 32 vCPUs (AMD EPYC).", "PBEsol levels on a fine mesh in VASP, 2 runs (40 atoms): 423 to 529 s each on 32 vCPUs (AMD EPYC).", "LDA relaxation in VASP (40 atoms): 696 s on 32 vCPUs (Intel Xeon).", "LDA forces on displaced atoms in VASP, 2 runs (40 atoms): 857 to 974 s each on 32 vCPUs (AMD EPYC, Intel Xeon).", "LDA permittivity and Born charges by perturbation theory in VASP (40 atoms): 1,299 s on 32 vCPUs (AMD EPYC).", "LDA relaxation under constant forces in VASP, 2 runs (40 atoms): 284 to 454 s each on 32 vCPUs (AMD EPYC, Intel Xeon).", "LDA levels on a fine mesh in VASP (40 atoms): 534 s on 32 vCPUs (AMD EPYC).", "HSE06 single point in VASP, 3 runs (20 to 40 atoms): 255 to 1,099 s each on 32 vCPUs (AMD EPYC).", "dielectric-dependent hybrid single point in VASP (40 atoms): 635 s on 32 vCPUs (AMD EPYC).", "PBEsol relaxation in VASP, 6 runs (20 atoms): 97 to 380 s each on 16 vCPUs (AMD EPYC, Intel Xeon).", "PBEsol forces on displaced atoms in VASP, 4 runs (20 atoms): 868 to 1,289 s each on 16 vCPUs (AMD EPYC, Intel Xeon).", "r²SCAN+rVV10 relaxation in VASP, 3 runs (20 atoms): 293 to 1,237 s each on 16 vCPUs (AMD EPYC).", "PBEsol permittivity and Born charges by perturbation theory in VASP, 2 runs (20 atoms): 805 to 1,308 s each on 16 vCPUs (AMD EPYC).", "r²SCAN+rVV10 forces on displaced atoms in VASP, 5 runs (20 atoms): 537 to 840 s each on 16 vCPUs (AMD EPYC).", "LDA relaxation in VASP, 2 runs (20 atoms): 229 to 856 s each on 16 vCPUs (AMD EPYC).", "LDA forces on displaced atoms in VASP, 3 runs (20 atoms): 135 to 360 s each on 16 vCPUs (AMD EPYC).", "PBEsol levels on a fine mesh in VASP, 2 runs (20 atoms): 130 to 176 s each on 16 vCPUs (AMD EPYC)."]}